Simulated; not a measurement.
{"property": "cleavage", "host": "BN", "host_structure": "zinc-blende", "plane": "(1 1 0)", "series": ["The cleavage of zinc-blende BN", "The cleavage of zinc-blende crystals on (1 1 0)"], "definition": "The work of separation is the energy to part the crystal at a cut, per unit area, and so is the sum of the two new faces' energies. The rigid one moves the two sides apart with no atom relaxed, and the traction is its slope with the opening. The cut is the one with the lowest relaxed work that was found in the plane's own cell, and the lowest work also counts any wider cell that was searched. Griffith's toughness is the stress intensity at which a sharp mode-I crack on this plane releases the lowest work, by anisotropic elasticity in plane strain. It is given as a range over the directions of the crack's front. It leaves out lattice trapping and plastic flow, so a ductile metal's real toughness is far higher. The z axis is the plane's normal, so a slab's upper face is (1 1 0).", "method": "r²SCAN in VASP 6.6.1 (a patched build), on 30 atoms that are 19.1 Å thick, in a cell of 2.55 × 3.61 Å, with about 12.5 Å of vacuum once they're apart. The learned potential PET-MAD ranked 2 cuts of the plane's own cell, and searched the lowest for other forms, in 34 relaxations from shakes and bursts of heat. It searched 3 doubled cells likewise, for reconstructions and stepped cuts, in 3248 more. r²SCAN then relaxed the starts that are listed, and every value and structure here is DFT's. No atom was added or removed, and a reconstruction of a longer period would be missed. Forms in which N or O pairs as in a molecule were left out, where there was any other. Proposed forms in which a layer peels off were left out, since in a metastable crystal they begin another phase. So were clean faces on which the search's heat or hard shakes had put an atom on another element's site, or sunk one metal below another, which takes diffusion. The slab's middle, with 6 of its atoms, was held as in the crystal. The rest was relaxed on 50 k-points, and the energy is on 144 k-points, with Gaussian smearing of 0.1 eV and, where its faces differ, a dipole correction. A relaxation had that only if the slab has a gap and its two vacuum levels differ by over 1 eV. The closed cell has the same points in the plane, and its cut was opened by lengthening its third vector, with fewer points along that as it opens. All values are from plane waves to 600 eV and the PAW datasets B_GW and N_GW_new. Stresses were corrected for the basis's Pulay stress. Moments, parallel on each face, were tried on the atoms that lose bonds, in the rigid cut and in any low slab with a gap under 0.6 eV. A magnetic state is given if it's over 4 meV lower, so where moments are just setting in, a traction can be too high by a few per cent of the peak. PBEsol and r²SCAN+rVV10 repeated the key energies, and the traction at r²SCAN's peak, as single points on its structures, strained to their own lattices, but for r²SCAN+rVV10, which is on r²SCAN's. HSE06 repeated the relaxed work on the unstrained structures and 32 k-points, with r²SCAN's change to the finer mesh added. The other functionals had the starting moments of r²SCAN's magnetic states, and tried no others. Bader's charges are from critic2. Neighbours are listed out to 1.91 Å, or to 1.22 times the nearest one's distance if that is more, and gaps are those on the k-mesh. There is no spin–orbit coupling, zero-point motion or temperature.", "known_errors": "On the cases calculated so far, the main method missed its check against published measurements, most of them taken from abstracts or at second hand: Griffith's toughness was off by 31% (0.18 MPa√m) at the median of 37 measured planes of brittle crystals, and too low in 25, and the order was right in 92% of the pairs whose measurements differ by over 30%. The plane of lowest toughness was one that is seen to cleave most readily in 36 of 47 crystals. In a sample of planes, a finer k-mesh or a thicker slab moved the work by under 1%, but by 3% where a face reconstructs deeply. Single points in a second code, our DFT code, on the same structures gave most works within 2%, and all within about 4%. With dispersion a slab still attracts its images: twice the vacuum raised such functionals' works by up to 0.013 J/m², which is 3% of a layered crystal's. A harder search of the wider cells was then added wherever a wider form competes, except in metallic elements, but such a plane may have a still lower one. The traction is that of the cut of the lowest rigid work, and on the learned potential another cut's peak is over 10% lower in 4% of planes.", "rigid_work_of_separation_J_per_m2": {"r2SCAN": 9.8, "PBEsol": 9.92, "r2SCAN+rVV10": 10.42}, "relaxed_work_of_separation_J_per_m2": {"r2SCAN": 5.85, "PBEsol": 6.29, "r2SCAN+rVV10": 6.52, "HSE06": 6.01}, "agreement_on_the_lowest_work": "The methods span 0.92 J/m², or 15% of their mean size.", "peak_traction_GPa": {"r2SCAN": 90.8, "PBEsol": 91.5, "r2SCAN+rVV10": 92.0}, "agreement_on_the_traction": "The methods span 1.2 GPa, or 1% of their mean size.", "opening_at_the_peak_r2SCAN_ang": 0.45, "stiffness_along_the_normal_r2SCAN_GPa": 961, "cut": {"bonds_broken_in_the_cell": "2 B–N of 1.56 Å", "outermost_atoms": "1 B + 1 N on both faces", "gap_between_its_atomic_planes_ang": 1.28, "bonds_broken_per_nm2": 21.7, "rigid_work_per_broken_bond_r2SCAN_eV": 2.82}, "perfect_crystal_r2SCAN": {"space_group": "F-43m (216)", "conventional_cell_to_which_the_indices_refer": {"a_ang": 3.61}, "gap_eV": 4.98, "atoms": [{"element": "B", "neighbours_ang": "4 N at 1.563", "bader_charge_e": 2.24}, {"element": "N", "neighbours_ang": "4 B at 1.563", "bader_charge_e": -2.24}]}, "rigid_opening_r2SCAN": {"columns": ["opening_ang", "energy_J_per_m2", "traction_GPa", "gap_eV"], "rows": ["0 | 0.0 | 0.02 | 4.98", "0.15 | 0.479 | 57.6 | 4.88", "0.3 | 1.569 | 83.8 | 4.72", "0.45 | 2.896 | 90.8 | 4.47", "0.6 | 4.234 | 86.3 | 4.1", "0.8 | 5.818 | 71.2 | 3.64", "1.05 | 7.312 | 48.7 | 3.34", "1.4 | 8.557 | 24.6 | 3.2", "1.9 | 9.316 | 8.87 | 2.88", "2.6 | 9.661 | 2.61 | 2.8", "3.6 | 9.783 | 0.57 | 2.79", "apart | 9.799 | – | 2.78"]}, "starts_on_the_coarser_mesh_r2SCAN": [{"start": "the rigid cut", "work_J_per_m2": 5.85, "ended": "as the one given"}, {"start": "a shake of the best", "work_J_per_m2": 5.85}, {"start": "the potential's lowest", "cells": 2, "work_J_per_m2": 5.37, "ended": "as the one given"}, {"start": "a shake of the best", "cells": 2, "work_J_per_m2": 5.37}], "relaxed_slab_r2SCAN": {"slab_gap_eV": 3.15, "ionisation_energy_of_the_highest_filled_level_which_may_be_a_surface_state_eV": 6.9, "outermost_atoms_of_either_face": [{"element": "N", "depth_ang": 0.0, "moved_outwards_ang": 0.0, "moved_sideways_ang": 0.06, "neighbours_ang": "2 B at 1.453, 1 B at 1.555", "bader_charge_e": -2.24}, {"element": "B", "depth_ang": 0.21, "moved_outwards_ang": -0.21, "moved_sideways_ang": 0.19, "neighbours_ang": "2 N at 1.453, 1 N at 1.510", "bader_charge_e": 2.27}, {"element": "B", "depth_ang": 1.22, "moved_outwards_ang": 0.06, "moved_sideways_ang": 0.01, "neighbours_ang": "3 N at 1.551, 1 N at 1.617", "bader_charge_e": 2.24}, {"element": "N", "depth_ang": 1.24, "moved_outwards_ang": 0.03, "moved_sideways_ang": 0.02, "neighbours_ang": "1 B at 1.510, 2 B at 1.548, 1 B at 1.615", "bader_charge_e": -2.26}], "structure": {"cell_ang": [[2.553, 0.0, 0.0], [0.0, 3.61, 0.0], [0.0, 0.0, 30.4]], "atoms_ang": ["B 1.276 1.990 6.462", "N 0.000 -0.959 6.251", "B 2.553 3.620 7.468", "N 1.276 0.886 7.493", "B 3.829 5.422 8.816", "N 2.553 2.710 8.804", "B 5.105 7.218 10.075", "N 3.829 4.511 10.076", "B 6.382 9.025 11.356", "N 5.105 6.317 11.356", "B 7.658 10.829 12.631", "N 6.382 8.122 12.631", "B 8.934 12.635 13.908", "N 7.658 9.927 13.908", "B 10.211 14.440 15.184", "N 8.934 11.732 15.184", "B 11.487 16.245 16.461", "N 10.211 13.537 16.461", "B 12.763 18.049 17.737", "N 11.487 15.342 17.738", "B 14.040 19.855 19.013", "N 12.763 17.147 19.013", "B 15.316 21.658 20.294", "N 14.040 18.951 20.293", "B 16.592 23.472 21.553", "N 15.316 20.760 21.564", "B 17.869 25.280 22.901", "N 16.592 22.546 22.876", "B 19.145 27.260 23.906", "N 17.869 24.311 24.118"]}}, "slab_in_the_wider_cell_r2SCAN": {"cell": "2.55 × 7.22 Å", "sort": "a reconstruction of the same cut", "slab_gap_eV": 2.31, "ionisation_energy_of_the_highest_filled_level_which_may_be_a_surface_state_eV": 5.88, "outermost_atoms_of_either_face": [{"element": "N", "depth_ang": 0.0, "neighbours_ang": "3 B at 1.456", "bader_charge_e": -2.26}, {"element": "B", "depth_ang": 0.09, "neighbours_ang": "3 N at 1.456", "bader_charge_e": 2.27}, {"element": "N", "depth_ang": 0.55, "neighbours_ang": "3 B at 1.453", "bader_charge_e": -2.26}, {"element": "B", "depth_ang": 0.59, "neighbours_ang": "3 N at 1.457", "bader_charge_e": 2.25}, {"element": "N", "depth_ang": 0.98, "neighbours_ang": "2 B at 1.459, 1 B at 1.502", "bader_charge_e": -2.27}], "structure": {"cell_ang": [[2.553, 0.0, 0.0], [0.0, 7.22, 0.0], [0.0, 0.0, 30.4]], "atoms_ang": ["B 1.276 2.103 5.806", "N 0.000 -1.301 5.770", "B 2.553 3.617 7.377", "N 1.276 0.775 5.217", "B 3.829 5.525 8.723", "N 2.553 2.649 8.730", "B 5.105 7.189 9.988", "N 3.829 4.490 10.070", "B 6.382 9.024 11.377", "N 5.105 6.323 11.347", "B 7.658 10.838 12.640", "N 6.382 8.119 12.628", "B 8.934 12.635 13.908", "N 7.658 9.927 13.908", "B 10.211 14.440 15.184", "N 8.934 11.732 15.184", "B 11.487 16.245 16.460", "N 10.211 13.537 16.460", "B 12.763 18.058 17.729", "N 11.487 15.339 17.741", "B 14.039 19.866 19.030", "N 12.763 17.143 19.008", "B 15.316 21.629 20.381", "N 14.039 18.930 20.299", "B 16.592 23.606 21.346", "N 15.316 20.753 21.569", "B 17.868 25.277 22.991", "N 16.592 22.435 25.151", "B 19.145 27.095 24.100", "N 17.868 24.353 24.175", "B 1.276 5.435 6.268", "N 0.000 2.693 6.193", "B 2.553 7.297 5.309", "N 1.276 4.501 7.441", "B 3.829 9.166 9.022", "N 2.553 6.313 8.799", "B 5.105 10.883 10.124", "N 3.829 8.128 10.047", "B 6.382 12.646 11.338", "N 5.105 9.923 11.361", "B 7.658 14.430 12.619", "N 6.382 11.735 12.631", "B 8.934 16.245 13.908", "N 7.658 13.537 13.908", "B 10.211 18.050 15.184", "N 8.934 15.342 15.184", "B 11.487 19.855 16.460", "N 10.211 17.147 16.460", "B 12.763 21.650 17.749", "N 11.487 18.955 17.737", "B 14.039 23.464 18.991", "N 12.763 20.763 19.021", "B 15.316 25.323 20.245", "N 14.039 22.568 20.321", "B 16.592 27.185 21.645", "N 15.316 24.309 21.638", "B 17.868 28.957 25.059", "N 16.592 26.161 22.928", "B 19.145 30.983 24.563", "N 17.868 27.579 24.598"]}}, "run_times": ["r²SCAN relaxation of the crystal, in VASP (2 atoms): 62 s on 16 vCPUs (AMD EPYC).", "a search of cuts and their faces on the learned potential PET-MAD (30 atoms): 194 s on 16 vCPUs (AMD EPYC).", "r²SCAN relaxation of a slab, in VASP (30 atoms): 1,742 s on 16 vCPUs (AMD EPYC).", "r²SCAN relaxation of a slab, from a shake, in VASP (30 atoms): 1,292 s on 16 vCPUs (AMD EPYC).", "r²SCAN single point of the closed cell, in VASP, 2 runs (30 atoms): 104 to 277 s each on 16 vCPUs (AMD EPYC).", "r²SCAN single point of a slab, in VASP, 3 runs (30 atoms): 216 to 739 s each on 16 vCPUs (AMD EPYC).", "r²SCAN single point of a partly opened cut, in VASP, 10 runs (30 atoms): 211 to 414 s each on 16 vCPUs (AMD EPYC).", "PBEsol relaxation of the crystal, in VASP (2 atoms): 21 s on 16 vCPUs (AMD EPYC).", "PBEsol single point of the closed cell, in VASP (30 atoms): 137 s on 16 vCPUs (AMD EPYC).", "PBEsol single point of a slab, in VASP, 2 runs (30 atoms): 205 to 208 s each on 16 vCPUs (AMD EPYC).", "PBEsol single point of a partly opened cut, in VASP (30 atoms): 167 s on 16 vCPUs (AMD EPYC).", "r²SCAN+rVV10 single point of the closed cell, in VASP (30 atoms): 239 s on 16 vCPUs (AMD EPYC).", "r²SCAN+rVV10 single point of a slab, in VASP, 2 runs (30 atoms): 336 to 366 s each on 16 vCPUs (AMD EPYC).", "r²SCAN+rVV10 single point of a partly opened cut, in VASP (30 atoms): 273 s on 16 vCPUs (AMD EPYC).", "HSE06 single point of the closed cell, in VASP (30 atoms): 1,967 s on 32 vCPUs (AMD EPYC).", "HSE06 single point of a slab, in VASP, 3 runs (30 to 60 atoms): 2,294 to 3,124 s each on 32 vCPUs (AMD EPYC, Intel Xeon).", "a search of faces in a wider cell on the learned potential PET-MAD, 6 runs (60 atoms): 1,107 to 4,749 s each on 16 vCPUs (AMD EPYC, Intel Xeon).", "r²SCAN relaxation of a slab, in VASP, 3 runs (60 atoms): 534 to 5,548 s each on 32 vCPUs (AMD EPYC).", "r²SCAN relaxation of a slab, from a shake, in VASP (60 atoms): 6,138 s on 32 vCPUs (AMD EPYC).", "r²SCAN single point of a slab, in VASP, 4 runs (60 atoms): 140 to 723 s each on 32 vCPUs (AMD EPYC, Intel Xeon).", "PBEsol single point of a slab, in VASP, 2 runs (60 atoms): 440 to 477 s each on 32 vCPUs (AMD EPYC).", "r²SCAN+rVV10 single point of a slab, in VASP, 2 runs (60 atoms): 552 to 618 s each on 32 vCPUs (AMD EPYC, Intel Xeon).", "r²SCAN phonons and stiffness of the unstrained crystal, in VASP (32 atoms): 944 s on 32 vCPUs (Intel Xeon)."]}